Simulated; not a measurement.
{"title": "Ordered monolayers of R–NH₂ (R = dodecyl) on bare Nb(110)", "method": "Plane-wave PAW DFT in VASP 6.6.1, at 0 K with no vibrations. rev-vdW-DF2 relaxed the structures, and r²SCAN+rVV10, optB88-vdW and BEEF-vdW are single points on those. The three vdW-DFs use VASP's recommended PAW datasets at 500 eV, and r²SCAN+rVV10 harder ones at 600 eV. The single points have real-space projectors, a dipole correction and on a metal a finer mesh of k-points than the relaxations. Smearing is Gaussian, of 0.15 eV on a metal and otherwise 0.03, and energies are extrapolated to none. At each density, rigid molecules with extended chains were packed from random starts, the learned potential PET-MAD-S with D3 relaxed and varied the best of those, and DFT relaxed the lowest few. The free molecule is the lowest of up to four conformers, with its chain extended.", "known_errors": "This kind of calculation missed our marks against measured monolayers, each of which was compared at its measured density, or else at the one with the lowest energy per molecule. For 33 layers the change of work function was off by 0.5 to 0.6 eV (69 to 87%, by the functional), mostly too negative, which is about as poor as guessing one value. Only 8 of those were measured from a clean face, and there rev-vdW-DF2 was off by 0.4 eV (56%). The tilts of 22 were off by 23° (109%), mostly too large. The thicknesses of 13 were off by 18%, and the densities of 18 by 19%, both mostly too small. The energies are unchecked. A second, harder search of 55 random layers found a packing over 0.1 eV lower for 3 of them, by up to 0.3 eV (16%). It moved their changes of work function, which depend strongly on the packing, by about 0.14 eV (12%) on average, and by up to 1.6 eV. Finer k-points moved 16 layers' energies by at most 0.02 eV (0.3% on average). The layer is a perfect crystal with at most three molecules in its cell, on a flat face. So small a cell can space the heads unevenly, which overstates a layer's crowding. A real layer has disordered chains, domains and pinholes, and may rebuild the face, as thiolates do on Cu, Ag and Au by binding adatoms. The search started from the stated form of the head, with acidic protons free to move, so another form may be lower. No barrier to forming the layer, or to its falling apart, was calculated. The energies leave out the entropy that a gas loses on binding, and any solvent, so they don't by themselves say which density forms. ", "face": {"name": "bare Nb(110)", "made": "The slab was cut from the bulk crystal, with 4 atomic layers. The lowest 2 are held at the bulk's places. It keeps the lattice constants of r²SCAN+rVV10, and was relaxed again in each layer's own cell."}, "molecule": {"formula": "C₁₂H₂₇N", "smiles": "NCCCCCCCCCCCC", "R": "dodecyl"}, "equation": "R–NH₂ → RNH₂*", "notation": "* marks what is on the face, and a negative energy is downhill from the clean face and the gas. A tilt is from the face's normal, and the thickness runs from the clean face's highest atom to each molecule's highest, both other than H, and is averaged over the cell's molecules. The change of work function is that of the vacuum level over the face, against that under the slab.", "layers": [{"molecules_per_nm²": 5.21, "area_per_molecule_Å²": 19.2, "molecules_in_the_cell": 2, "k_points": "5×9", "energy_of_the_equation_per_molecule_eV": {"rev-vdW-DF2": -1.8, "r²SCAN+rVV10": -1.87, "optB88-vdW": -2.23, "BEEF-vdW": -1.35}, "energy_per_area_in_rev-vdW-DF2_eV_per_nm²": -9.4, "change_of_work_function_eV": {"rev-vdW-DF2": -2.79, "r²SCAN+rVV10": -2.98, "optB88-vdW": -2.79, "BEEF-vdW": -2.77}, "work_function_of_the_clean_slab_eV": {"rev-vdW-DF2": 4.68, "r²SCAN+rVV10": 4.68, "optB88-vdW": 4.7, "BEEF-vdW": 4.68}, "tilt_of_each_tail_degrees": [24, 24], "thickness_Å": 16.5, "gauche_bonds_within_the_cell's_tails": 0, "each_molecule's_bonds_to_the_face_Å": ["N–Nb 2.40", "N–Nb 2.38"], "packings_relaxed_with_the_potential": 80, "DFT's_other_packings_above_it_eV_per_molecule": [0.02, 0.04]}, {"molecules_per_nm²": 4.34, "area_per_molecule_Å²": 23.0, "molecules_in_the_cell": 1, "k_points": "8×10", "energy_of_the_equation_per_molecule_eV": {"rev-vdW-DF2": -1.84, "r²SCAN+rVV10": -1.9, "optB88-vdW": -2.24, "BEEF-vdW": -1.51}, "energy_per_area_in_rev-vdW-DF2_eV_per_nm²": -8.0, "change_of_work_function_eV": {"rev-vdW-DF2": -2.61, "r²SCAN+rVV10": -2.81, "optB88-vdW": -2.62, "BEEF-vdW": -2.58}, "work_function_of_the_clean_slab_eV": {"rev-vdW-DF2": 4.68, "r²SCAN+rVV10": 4.67, "optB88-vdW": 4.71, "BEEF-vdW": 4.68}, "tilt_of_each_tail_degrees": [36], "thickness_Å": 15.0, "gauche_bonds_within_the_cell's_tails": 0, "each_molecule's_bonds_to_the_face_Å": ["N–Nb 2.37"], "packings_relaxed_with_the_potential": 62, "DFT's_other_packings_above_it_eV_per_molecule": [0.09, 0.11]}, {"molecules_per_nm²": 3.72, "area_per_molecule_Å²": 26.9, "molecules_in_the_cell": 2, "k_points": "4×8", "energy_of_the_equation_per_molecule_eV": {"rev-vdW-DF2": -1.9, "r²SCAN+rVV10": -1.99, "optB88-vdW": -2.31, "BEEF-vdW": -1.43}, "energy_per_area_in_rev-vdW-DF2_eV_per_nm²": -7.1, "change_of_work_function_eV": {"rev-vdW-DF2": -2.33, "r²SCAN+rVV10": -2.48, "optB88-vdW": -2.33, "BEEF-vdW": -2.31}, "work_function_of_the_clean_slab_eV": {"rev-vdW-DF2": 4.68, "r²SCAN+rVV10": 4.66, "optB88-vdW": 4.7, "BEEF-vdW": 4.67}, "tilt_of_each_tail_degrees": [50, 49], "thickness_Å": 12.3, "gauche_bonds_within_the_cell's_tails": 0, "each_molecule's_bonds_to_the_face_Å": ["N–Nb 2.34", "N–Nb 2.37"], "packings_relaxed_with_the_potential": 78, "DFT's_other_packings_above_it_eV_per_molecule": [0.04, 0.1]}], "between_the_densities": {"molecules_per_nm²_with_the_lowest_energy_per_molecule": {"rev-vdW-DF2": 3.72, "r²SCAN+rVV10": 3.72, "optB88-vdW": 3.72, "BEEF-vdW": 4.34}, "one_density_is_within_0.05_eV_of_the_lowest_in_every_method": false, "energy_of_each_added_molecule_eV": {"from 3.72 to 4.34 per nm²": {"rev-vdW-DF2": -1.5, "r²SCAN+rVV10": -1.3, "optB88-vdW": -1.8, "BEEF-vdW": -2.0}, "from 4.34 to 5.21 per nm²": {"rev-vdW-DF2": -1.6, "r²SCAN+rVV10": -1.7, "optB88-vdW": -2.2, "BEEF-vdW": -0.5}}, "note": "An added molecule's energy is a small difference between two layers, which magnifies their errors several times."}, "structure_of_one_layer": {"molecules_per_nm²": 4.34, "cell_Å": [[0.951, 5.379, 0.0], [-3.804, 2.69, 0.0], [0.0, 0.0, 42.0]], "atoms_Å": ["Nb -2.85 4.03 1.00 held", "Nb -1.90 5.38 3.33 held", "Nb -1.91 1.33 5.67", "Nb -0.96 2.66 7.85", "Nb 0.00 4.03 1.00 held", "Nb 0.00 0.00 3.33 held", "Nb -2.84 4.04 5.67", "Nb -1.91 5.39 8.11", "Nb -1.90 1.34 1.00 held", "Nb -0.95 2.69 3.33 held", "Nb 0.00 4.04 5.68", "Nb 0.03 0.00 7.87", "N -1.79 5.18 10.46", "C -0.60 5.64 11.21", "C -0.49 5.14 12.65", "C 0.81 5.61 13.30", "C 1.00 5.13 14.73", "C 2.33 5.58 15.35", "C 2.53 5.09 16.78", "C 3.87 5.53 17.39", "C 4.07 5.04 18.82", "C 5.39 5.49 19.44", "C 5.59 5.01 20.87", "C 6.90 5.49 21.50", "C 7.09 5.01 22.94", "H -2.65 5.61 10.82", "H -1.91 4.16 10.53", "H 0.29 5.31 10.63", "H -0.58 6.74 11.16", "H -1.36 5.49 13.24", "H -0.54 4.03 12.66", "H 1.67 5.27 12.68", "H 0.85 6.72 13.28", "H 0.16 5.48 15.36", "H 0.94 4.02 14.76", "H 2.39 6.68 15.32", "H 3.16 5.22 14.72", "H 2.46 3.98 16.81", "H 1.70 5.46 17.42", "H 4.70 5.15 16.75", "H 3.94 6.63 17.36", "H 4.00 3.94 18.85", "H 3.23 5.41 19.45", "H 6.23 5.13 18.81", "H 5.45 6.59 19.41", "H 5.56 3.90 20.90", "H 4.74 5.35 21.50", "H 7.75 5.15 20.88", "H 6.93 6.59 21.47", "H 7.07 3.91 23.00", "H 8.04 5.35 23.36", "H 6.28 5.38 23.59"]}, "run_times": ["rev-vdW-DF2 relaxation of a molecule in VASP, with the learned potential PET-MAD-S choosing the steps, 2 runs (40 atoms): 335 to 375 s each on 32 vCPUs (AMD EPYC).", "single points of a molecule in VASP, in rev-vdW-DF2, optB88-vdW, BEEF-vdW (40 atoms): 439 s on 32 vCPUs (AMD EPYC).", "single points of a molecule in VASP, in r²SCAN+rVV10 (40 atoms): 391 s on 32 vCPUs (AMD EPYC).", "search over packings with the learned potential PET-MAD-S and D3, 2 runs (100 to 108 atoms): 540 to 544 s each on 32 vCPUs (AMD EPYC).", "rev-vdW-DF2 relaxation in VASP, with the learned potential PET-MAD-S choosing the steps, 9 runs (52 to 108 atoms): 1,359 to 3,789 s each on 32 vCPUs (AMD EPYC, Intel Xeon).", "rev-vdW-DF2 relaxation in VASP, with the learned potential PET-MAD-S choosing the steps, 9 runs (12 to 28 atoms): 921 to 2,676 s each on 16 vCPUs (AMD EPYC, Intel Xeon).", "single points in VASP, in rev-vdW-DF2, optB88-vdW, BEEF-vdW, 6 runs (52 to 108 atoms): 1,710 to 6,233 s each on 32 vCPUs (AMD EPYC, Intel Xeon).", "single points in VASP, in rev-vdW-DF2, optB88-vdW, BEEF-vdW, 6 runs (12 to 28 atoms): 2,096 to 6,701 s each on 16 vCPUs (AMD EPYC, Intel Xeon).", "single points in VASP, in r²SCAN+rVV10, 6 runs (12 to 108 atoms): 1,385 to 8,850 s each on 32 vCPUs (AMD EPYC, Intel Xeon).", "single points in VASP, in rev-vdW-DF2, with spin, 3 runs (52 to 108 atoms): 576 to 2,536 s each on 32 vCPUs (AMD EPYC).", "search over packings with the learned potential PET-MAD-S and D3 (52 atoms): 274 s on 16 vCPUs (Intel Xeon)."]}